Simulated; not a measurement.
{"film": "amorphous In–Ga–Zn oxide (In:Ga:Zn = 10:1:1)", "defect": "one F in place of an O", "series": "F atoms in place of O in amorphous In–Ga–Zn oxide (In:Ga:Zn = 10:1:1), from site to site", "method": "Plane-wave PAW DFT in our DFT code, at the one k-point (¼, ¼, ¼) and at the film's own fixed lattice. r²SCAN found the structures, with the middle of a smooth cutoff at 330 eV in the searches and then at 540 eV. HSE06, DD-PBE0 and HISS are single points at those structures, at 510 eV. DD-PBE0 has 1/ε∞ = 0.25 of exact exchange, by the film's calculated ε∞, and HISS is a double range-separated hybrid. An even number of electrons was relaxed without spin, and then tested for a lower magnetic state in r²SCAN, but not in the hybrids. \"HSE06, relaxed\" is no single point, but has each structure converged again in HSE06. At each charge DFT relaxed starting structures about the site. Where a first round of those gave a form of the wanted sort, with an even number of electrons, a learned potential proposed more. The lowest form of that sort was taken, which needn't be the lowest in the cell. Where hops were searched, it then settled, step by step, into any lower minimum that it reaches with its charge kept, either over less than 0.2 eV or, if that minimum is no hop away, by a way no higher than its lowest hop. The film wasn't annealed about it. At +1 it's the ion F⁻ at the chosen O's site, or within 2.5 Å of it. At −1, r²SCAN searched for a form that traps two further electrons on metals, of which one lies within 4.2 Å of that site or of the ion. Where there is none, or the level (+1/−1) lies over the conduction edge, it's a shallow donor as far as this search shows, and any such trap is at most metastable. Its starts had the ion at or beside its site, so that form and level are for an ion that has had no time to diffuse away. Parting into a neutral vacancy and a distant ion is often lower, and is estimated apart, where both were calculated. That adds the vacancy's formation energy to that of the added ion that is its cell's lowest in r²SCAN, with no interaction or barrier. Charge 0 wasn't searched, since all three traps of one electron that we tested gave it to the band in a larger cell. A hop moves the defect by over 1.5 Å, or changes which anions are bonded to each other. It keeps its charge all the way, and in r²SCAN has a barrier back of at least 0.15 eV. Ways on which the charge leaves for a band weren't aimed at, and don't count. A move of under 2.5 Å counts only if the ion both loses a metal and gains one. Changing places with an O was hardly searched. A hop may only cross the void that it's in, and leaving that can take several times as much, so the lowest doesn't show how mobile it is. Its hops were aimed at places between the film's atoms. Most leave its own site vacant, though an O may move in. Those by way of a second vacancy, which may be far lower, weren't searched. A hop's barrier is r²SCAN's highest saddle over the start, with no zero-point energy or correction for images. Where it has several, those within 0.1 eV of that one were tested too, and some lower ones, as where its prefactor is large. Its rate adds the waiting time over any of them that lengthens the wait by a quarter or more in some method. An untested one may still be the slowest. A rate is along that one way, and counts no time in any minimum but the start. A hop's end may fall further. A single hop may be undone, so these aren't the activation energies of diffusion. Climbing-image nudged elastic bands (NEBs) ran towards the likeliest neighbouring minima. A saddle was sought at each hump, and any that converged was relaxed down both sides, until saddles, or NEBs with no hump, joined the two ends, or a few rounds had run. The lowest hops found are given, with each sort of end in turn. Rates are from harmonic transition-state theory with quantum modes and no thermal expansion, times Skodje and Truhlar's tunnelling factor for a parabolic barrier. A prefactor is one saddle's rate divided by exp(−barrier/kT), so it includes the zero-point energy, which the barrier leaves out. Every method's rate has r²SCAN's prefactor, in which any other mode within 15 cm⁻¹ of zero counts as 15. The modes are the whole cell's, at the lower cutoff. Structures and charges are r²SCAN's. A way that was still unjoined after a few rounds of NEBs was dropped, unless those put it under every joined hop, in which case more were run. In, Ga and Zn count as bonded to O, F or N within 2.65, 2.35 and 2.5 Å, and to Cl within 0.35 more. Two anions are bonded within 2.1 Å, or 2.3 with Cl. A metal's count of O leaves out an added O₂. Its bond to O is broken or made if it passes that length by 0.15 Å on both sides.", "film's_making": "The film is modelled by 7 cubic, periodic and stoichiometric cells of 177 atoms, with no surface and no hydrogen of their own. A learned potential cooled each from a melt, at 30 K/ps from 1,900 to 700 K, at no pressure. Most compositions were cooled more slowly, but those like this one then tend to crystallise. 1 more of this film's cells was dropped for beginning to crystallise. r²SCAN relaxed the cells to zero pressure, though a cube keeps a shear stress of about 1 GPa, and aged them: it put a vacancy (neutral, and +2) or a proton at each O, or a hydride beside each metal atom, relaxed, undid that and relaxed again, and kept any form that was over 0.04 eV lower with no O–O or metal–metal bond. A wider search can still find lower ones. A sputtered or ALD film isn't made so, and its structure may differ.", "known_errors": "At 14 sites of seven such defects in two compositions, r²SCAN's search was repeated with about twice the starts and paths. Two, of F and Cl in an O's place, found lower starts and hadn't ended. Of the others' 14 lowest barriers, eight stayed within 0.05 eV, and six fell, by 3 to 23%, so a lower hop is often missed. Converged again in cells four times as large, in r²SCAN at the lower cutoff, 13 barriers moved by 0.06 eV (root mean square; 4% of their mean), and one of them by about 20%. Another, which moves 26 atoms, didn't converge there. At the same structures, 94 r²SCAN barriers, none of them O₂'s, differed in VASP by 0.05 eV (root mean square; 4% of their mean), and the oxide ion's by 9%. Against the RPA at the same structures, 131 barriers of F, Cl, N₂ and the oxide ion differed by 8% in r²SCAN, 4% in HSE06, 5% in DD-PBE0 and 14% in HISS (root mean squares, over their mean of 1.3 eV). These defects' prefactors weren't tested, and nor was the harmonic approximation.", "lab_check": "We know of no measured barrier or rate that is surely this defect's, so these values are unchecked.", "cell": {"atoms": "In60 Ga6 Zn6 O105", "side_Å": 13.43, "film's_density_g/cm³": 6.57}, "site": "cell 7, site 153 (InGaZn), an O that was chosen at random, apart from its cell's others", "charges": [{"charge": "+1", "start": {"it_is": "a fluoride ion", "its_anions": [{"atom": "F", "its_metals_(and_how_many_O_each_has)": "Ga at 2.02 Å (4 O), Zn at 2.13 Å (4 O), In at 2.22 Å (5 O)", "Bader_charge_e": -0.8}]}, "search": "18 relaxations at neighbouring places, 11 NEBs and 14 saddles, some of which may be the same", "hops": [{"hop": "F moves to another place", "its_move_Å": 4.66, "its_metals": {"kept": "none", "lost": "InGaZn", "gained": "In2"}, "from_its_site_at_the_start_and_the_end_Å": [0.2, 4.5], "an_O_ends_within_1_Å_of_where_it_was": true, "saddles_on_the_way": 2, "film's_change": {"furthest_move": "F by 4.66 Å", "move_over_0.5_Å": "1 F, 13 O, 3 In and 1 Ga", "bonds_broken": "6 In–O and 1 Zn–O", "bonds_made": "8 In–O"}, "saddle": {"its_unstable_mode_moves_most": "F", "its_anions": [{"atom": "F", "its_metals_(and_how_many_O_each_has)": "Zn at 1.92 Å (4 O), In at 2.33 Å (5 O)", "Bader_charge_e": -0.8}], "atoms_within_3.5_Å_of_the_moving_F_xyz": "F 0.00 0.00 0.00; Zn 1.07 1.39 0.78; In -1.75 1.16 -1.00; O -0.97 -2.19 0.22; Ga 0.83 -2.31 -0.40; O -0.14 2.55 -0.45; O 1.75 -0.17 2.23; O 2.10 -1.51 -1.38; O -0.67 0.91 -2.78; O -2.59 1.57 0.91; In -1.33 -1.82 2.27; O -2.82 -0.51 -1.52; O 2.92 1.59 0.33", "imaginary_wavenumber_cm⁻¹": 79}, "end": {"it_is": "a fluoride ion", "its_anions": [{"atom": "F", "its_metals_(and_how_many_O_each_has)": "In at 2.20 Å (5 O), In at 2.21 Å (5 O)", "Bader_charge_e": -0.81}]}, "end_over_the_start_eV": {"r²SCAN": -0.21, "HSE06": 0.05, "DD-PBE0": 0.04, "HISS": 0.24, "HSE06, relaxed": -0.01}, "barrier_eV": {"r²SCAN": 1.33, "HSE06": 1.61, "DD-PBE0": 1.61, "HISS": 1.93, "HSE06, relaxed": 1.58}, "barrier's_range_across_methods": {"eV": 0.6, "percent_of_their_mean": 37}, "zero-point_change_eV": -0.11, "rates": {"100 °C": {"prefactor_THz": 1500.0, "log10_of_the_rate_per_second": {"r²SCAN": -2.8, "HSE06": -6.5, "DD-PBE0": -6.5, "HISS": -10.9, "HSE06, relaxed": -6.1}, "range_in_decades": 8.1}, "250 °C": {"prefactor_THz": 1000.0, "log10_of_the_rate_per_second": {"r²SCAN": 2.2, "HSE06": -0.5, "DD-PBE0": -0.5, "HISS": -3.6, "HSE06, relaxed": -0.2}, "range_in_decades": 5.8}, "400 °C": {"prefactor_THz": 840.0, "log10_of_the_rate_per_second": {"r²SCAN": 5.0, "HSE06": 2.9, "DD-PBE0": 2.9, "HISS": 0.5, "HSE06, relaxed": 3.1}, "range_in_decades": 4.5}}, "notes": ["Much of the cell rearranges on the way, so its barrier and prefactor may depend strongly on the cell's size."]}], "barriers_of_the_other_hops_that_were_found,_in_r²SCAN_at_the_lower_cutoff_eV": [1.75, 2.07, 2.95], "notes": ["r²SCAN's search also met a minimum 0.21 eV under the start, with the defect 4.6 Å away and 19 of the atoms moved by over 0.5 Å. That may be a gain of the film's own."]}], "note_on_the_runs": "A run of rough relaxations has up to four, with the time of all and the steps of the longest.", "run_times": ["rough r²SCAN relaxations of a search, in our DFT code, 5 runs (177 atoms): 455 to 1,237 s each on 4 vCPUs (AMD EPYC, Intel Xeon).", "rough r²SCAN bands, with their saddles and descents, in our DFT code, 11 runs (177 atoms): 298 to 10,215 s each on 4 vCPUs (AMD EPYC, AMD EPYC 9755, Intel Xeon).", "r²SCAN saddle search and single point, in our DFT code (177 atoms): 360 s on 8 vCPUs (AMD EPYC 9755).", "single points in HSE06, DD-PBE0, HISS, with the search for lower states, in our DFT code, 2 runs (177 atoms): 40 to 41 s each on one H100.", "HSE06 saddle search and single point, in our DFT code (177 atoms): 33 s on one H100.", "r²SCAN relaxation and single point, in our DFT code (177 atoms): 253 s on 8 vCPUs (AMD EPYC 9755).", "HSE06 relaxation and single point, in our DFT code (177 atoms): 27 s on one H100.", "the whole cell's rough r²SCAN force constants, by finite differences, in our DFT code, 2 runs (177 atoms): 234 to 255 s each on one H100."]}